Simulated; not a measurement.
{"property": "segregation of a dopant, solute or vacancy to a planar fault", "host": "TiSi2", "host_structure": "C54", "fault": "stacking fault on (0 0 1), with a shift of 1/4[1 1 0]", "guest": "F on a site of Si", "series": ["Guests on sites of Si at the stacking fault on (0 0 1), with a shift of 1/4[1 1 0] in C54 TiSi2"], "definition": "A segregation energy is that of the cell with the guest at a site, less that with it at the reference, 11.8 Å from the fault's middle. A negative one means that the fault binds the guest.", "method": "r²SCAN, with plane waves and PAW, in a fixed periodic cell of 108 sites, in which the faults lie 26 Å apart and the guest 8.2 Å from its images. The learned potential PET-MAD, which knows no charge, relaxed 15 starts, with the guest or its neighbours pushed off each site. r²SCAN relaxed every atom, from each ideal site and from a form off it, keeping each start's symmetry. The plane waves faded out smoothly about a cutoff of 570 eV, with Gaussian smearing of 0.2 eV, and energies are taken to zero width. It was relaxed on 3×3×1 k-points, and its energy is on 9×9×2. The DFT code's search for lower electronic states ran on each final structure, on the coarser mesh, and included magnetic ones. PBEsol and RPBE repeated the main sites as single points on r²SCAN's structures, at 510 and 510 eV. The structures were scaled by 0.996 for PBEsol and 1.011 for RPBE, which brings the pure host to that functional's own volume. There is no spin–orbit coupling, and no vibration or temperature. Neighbours are listed out to 3.07 Å, or to 1.22 times the nearest one's distance if that is more.", "known_errors": "These segregation energies haven't been checked against measurements. Wider or longer cells, or denser k-meshes, moved the energies of ten substitutional solutes in nonmagnetic elemental metals by 0.005 eV (5%) on average, and at most by 0.02. Larger cells weren't tried in compounds. A search with three times the starts and no symmetry changed one of 13 cases drawn at random, none of them an interstitial, by over 0.01 eV. That was Ni in TiN, by 0.06, which can leave its site in several directions. A metal's expansion is an estimate, corrected by the finer mesh's stress and a guessed stiffness, and can differ by 0.05 Å from its relaxed structure's.", "doubts": ["Some of these results are doubtful; see the notes after them."], "segregation_energy_on_the_site_nearest_the_fault's_middle_eV": {"r2SCAN": -0.262, "PBEsol": -0.218, "RPBE": -0.238}, "agreement": "The methods agree on the sign. They span 0.044, or 18% of their mean size.", "sites": [{"height_ang": 1.06, "segregation_energy_eV": {"r2SCAN": -0.262, "PBEsol": -0.218, "RPBE": -0.238}, "r2SCAN": {"without_the_guest": {"neighbours_ang": "1 Si at 2.511, 1 Si at 2.549, 1 Ti at 2.569, 1 Ti at 2.574, 1 Si at 2.658, 1 Ti at 2.710, 1 Ti at 2.740, 1 Si at 2.751, 1 Ti at 2.804, 1 Si at 2.846", "bader_charge_e": -0.62}, "neighbours_ang": "1 Ti at 2.130, 1 Ti at 2.240, 1 Ti at 2.605, 1 Si at 2.684, 1 Si at 2.750, 1 Si at 2.799, 1 Ti at 2.869, 1 Si at 2.964, 1 Si at 3.008, 1 Si at 3.061, 1 Ti at 3.062", "move_off_the_site_ang": 0.5, "bader_charge_e": -0.82, "segregation_on_the_coarser_mesh_eV": -0.305}}, {"height_ang": 3.21, "segregation_energy_eV": {"r2SCAN": -0.219, "PBEsol": -0.186, "RPBE": -0.196}, "r2SCAN": {"without_the_guest": {"neighbours_ang": "1 Si at 2.511, 1 Si at 2.539, 1 Ti at 2.551, 1 Ti at 2.558, 1 Si at 2.679, 1 Ti at 2.720, 1 Si at 2.749, 1 Ti at 2.759, 1 Ti at 2.775, 1 Si at 2.826", "bader_charge_e": -0.63}, "neighbours_ang": "1 Ti at 2.151, 1 Ti at 2.205, 1 Ti at 2.513, 1 Si at 2.698, 1 Si at 2.709, 1 Si at 2.788, 1 Si at 2.965, 1 Ti at 2.970, 1 Si at 2.986, 1 Ti at 3.034, 1 Si at 3.041", "move_off_the_site_ang": 0.5, "bader_charge_e": -0.82, "segregation_on_the_coarser_mesh_eV": -0.234}}, {"height_ang": 5.35, "segregation_energy_eV": {"r2SCAN": -0.166}, "r2SCAN": {"without_the_guest": {"neighbours_ang": "1 Si at 2.518, 1 Si at 2.539, 1 Ti at 2.554, 1 Ti at 2.562, 1 Si at 2.656, 1 Ti at 2.727, 1 Ti at 2.740, 1 Si at 2.786, 1 Ti at 2.786, 1 Si at 2.812", "bader_charge_e": -0.62}, "neighbours_ang": "1 Ti at 2.056, 1 Ti at 2.200, 1 Si at 2.641, 1 Si at 2.720, 1 Si at 2.772, 1 Si at 2.778, 1 Ti at 2.886, 1 Si at 2.887, 1 Ti at 3.071", "move_off_the_site_ang": 0.58, "bader_charge_e": -0.81, "segregation_on_the_coarser_mesh_eV": -0.164}}, {"height_ang": 9.62, "segregation_energy_eV": {"r2SCAN": -0.009}, "r2SCAN": {"without_the_guest": {"neighbours_ang": "2 Si at 2.521, 2 Ti at 2.546, 1 Si at 2.677, 2 Ti at 2.739, 1 Ti at 2.775, 2 Si at 2.787", "bader_charge_e": -0.62}, "neighbours_ang": "1 Ti at 2.227, 1 Ti at 2.304, 1 Ti at 2.317, 1 Si at 2.692, 1 Si at 2.697, 1 Si at 2.855, 1 Si at 2.860, 2 Si at 2.972, 1 Ti at 2.983, 1 Ti at 2.993", "move_off_the_site_ang": 0.45, "bader_charge_e": -0.82, "segregation_on_the_coarser_mesh_eV": -0.002}}, {"height_ang": 11.75, "role": "the reference", "stands_at_eV": 0.0, "r2SCAN": {"without_the_guest": {"neighbours_ang": "2 Si at 2.521, 2 Ti at 2.546, 1 Si at 2.675, 2 Ti at 2.738, 1 Ti at 2.777, 2 Si at 2.789", "bader_charge_e": -0.62}, "neighbours_ang": "1 Ti at 2.225, 1 Ti at 2.309, 1 Ti at 2.314, 1 Si at 2.687, 1 Si at 2.697, 2 Si at 2.860, 2 Si at 2.971, 1 Ti at 2.986, 1 Ti at 2.998", "move_off_the_site_ang": 0.46, "bader_charge_e": -0.82}}], "relaxation_volume_at_the_reference_from_the_cell's_pressure_r2SCAN_ang3": 0.4, "clean_fault_r2SCAN": {"energy_mJ_per_m2": 186, "expansion_along_the_normal_ang": 0.08, "volume_for_each_site_ang3": 14.01}, "perfect_crystal_r2SCAN": {"space_group": "Fddd (70)", "unstrained_cell_to_which_the_indices_refer": {"a_ang": 8.228, "b_ang": 4.778, "c_ang": 8.523, "alpha": 90.0, "beta": 90.0, "gamma": 90.0}, "bulk_modulus_at_fixed_shape_and_sites_GPa": 151}, "structures_r2SCAN": {"about": "The atoms are those nearest the guest, in Å from it, with z along the fault's normal.", "cell_ang": [[7.115, 4.132, 0.0], [-7.157, 4.132, 0.0], [-1.179, -2.066, 25.653]], "at_a_height_of_1.06_ang": ["F 0.000 0.000 0.000", "Ti 0.995 -0.310 1.858", "Ti -0.079 -2.233 -0.156", "Ti -1.215 -0.252 -2.290", "Si 2.440 -1.099 -0.201", "Si -2.533 -1.055 -0.188", "Si -1.404 1.165 2.122", "Ti 2.260 1.756 -0.209", "Si 1.196 1.075 -2.490", "Si -1.428 -1.745 1.991", "Si 1.118 -1.598 -2.360", "Ti -2.490 1.775 -0.146", "Si -0.092 3.213 -0.202", "Si 1.002 2.430 1.918", "Si -1.272 2.491 -2.311", "Si 1.110 -3.057 1.938", "Si -1.202 -3.088 -2.320", "Si 3.454 1.065 1.942", "Ti -3.706 -0.296 1.952", "Ti 3.511 -0.279 -2.381", "Si 3.395 -1.680 1.984", "Ti -1.322 -0.315 4.122", "Si 1.074 1.078 4.077", "Si -3.630 1.058 -2.342", "Si 1.024 -1.691 4.082", "Si -0.050 -0.970 -4.488", "Si -3.647 -1.617 -2.363"], "at_the_reference": ["F 0.000 0.000 0.000", "Ti -1.928 -1.112 -0.003", "Ti 0.338 -1.067 2.020", "Ti -0.764 0.837 -2.018", "Si 0.354 -2.664 -0.002", "Si -2.140 1.640 0.004", "Si 0.283 1.713 2.271", "Si 1.626 -0.585 -2.280", "Si -0.778 -1.894 -2.152", "Si -2.038 0.277 2.146", "Ti 2.740 -1.186 -0.030", "Ti 0.322 2.980 0.026", "Si 2.707 1.580 0.001", "Si 2.723 0.257 2.099", "Si 1.566 2.250 -2.102", "Si -2.058 -2.512 2.111", "Si -3.209 -0.525 -2.115", "Si 2.699 -2.537 2.120", "Si -0.872 3.619 -2.124", "Si -0.833 -0.505 -4.248", "Si -0.865 -0.457 4.249", "Si -4.356 0.211 -0.004", "Si 0.383 -3.869 2.151", "Si -3.175 2.264 -2.154", "Ti 3.915 0.865 -2.127", "Ti 1.536 0.937 4.277", "Ti 1.569 0.886 -4.283"]}, "notes_on_the_results": {"doubts": ["The guest lies 0.46 Å off its site at the reference, and not every direction was tried at each site. "]}, "run_times": ["r²SCAN relaxation of the perfect crystal, in the DFT code (6 atoms): 77 s on 8 vCPUs (AMD EPYC).", "a search of a boundary's structures on the learned potential PET-MAD (36 atoms): 45 s on 16 vCPUs (AMD EPYC).", "r²SCAN relaxation of a fault, with single points of it and of the perfect crystal, in the DFT code (36 atoms): 435 s on 16 vCPUs (AMD EPYC).", "a search of a guest's sites and forms on the learned potential PET-MAD (108 atoms): 43 s on 16 vCPUs (Intel Xeon).", "r²SCAN runs of the wide cell without a guest, in the DFT code, 2 runs (108 atoms): 273 to 417 s each on 16 vCPUs (AMD EPYC).", "r²SCAN relaxation and single point of a guest at one site, in the DFT code, 10 runs (108 atoms): 667 to 1,212 s each on 16 vCPUs (AMD EPYC, Intel Xeon, Intel Xeon 6975P-C).", "PBEsol search for the perfect crystal's volume, in the DFT code (6 atoms): 32 s on 8 vCPUs (AMD EPYC).", "PBEsol single points on r²SCAN's structures, in the DFT code, 3 runs (108 atoms): 473 to 1,005 s each on 16 vCPUs (AMD EPYC, Intel Xeon, Intel Xeon Platinum 8375C).", "RPBE search for the perfect crystal's volume, in the DFT code (6 atoms): 28 s on 8 vCPUs (AMD EPYC).", "RPBE single points on r²SCAN's structures, in the DFT code, 3 runs (108 atoms): 363 to 392 s each on 16 vCPUs (AMD EPYC)."]}